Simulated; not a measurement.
{"formula": "LaAu4Al", "space_group": "Cmmm", "property": "orbital make-up of the electronic states", "method": {"name": "r²SCAN, with Löwdin's projections of the states", "program": "our DFT code", "known_error": "In our tests on 61 crystals, our DFT code and VASP agreed within 0.05 eV on a centre and 1 point on a share nine times in ten, but another choice of orbitals often changes a share by 10 to 60% of itself, and typically moves a centre by 0.1 eV, or by 0.3 for an early metal's d and 0.7 for a metal's p."}, "notes": ["Our DFT code projects the states on free atoms' orbitals, made orthogonal by Löwdin's method, and our own script averages over energy, so counts and shares are approximate.", "A shell's centre is the mean energy of the middle 80% of its filled states, over all its element's atoms, and its marks are the means around their 10% and 90% points. Its count includes its share of the bonds, so a formally empty shell has one too.", "Energies are from the Fermi level, and states are counted down to −12 eV, or −17 for La 5d and Al 3p. A shell may have gaps between its marks, so its centre is a mean and needn't be a level. Weight in a distant band can pull a mark far out, and the centre too.", "Densities of states are of both spins, and are converged to about 5%, except beside narrow peaks and in dips. Those at the Fermi level are averaged over about 0.1 eV, so beside a steep edge they take in its tail.", "The rest of the states lies in shells that aren't named, such as most elements' outer s, or in no orbital, as between the atoms. Most metals' empty p shells aren't projected on, so their neighbours' counts and shares take in part of that weight.", "The d shell of La is wide enough to take in part of the neighbours' states, so its weight in the filled states and at the Fermi level can be too high.", "The f shell of La is empty in the free atom, so its count is mixed in from other states, and its weight in the filled states and at the Fermi level depends much on the projection.", "These states are calculated without spin–orbit coupling, which would split Au 5d."], "structure": {"cell": {"a": 5.902, "b": 9.142, "c": 4.543}, "sites": [["La", "2a", 0, 0, 0], ["Au", "4f", 0.25, 0.25, 0.5], ["Au", "4i", 0, 0.3451, 0], ["Al", "2c", 0.5, 0, 0.5]], "relaxed_in": "r²SCAN", "starting_structure": "a guess, made by putting other elements into another crystal's structure, and relaxing or resizing it with learned potentials"}, "values": {"filled_shells": {"La 5d": {"electrons_per_atom": 2.2, "centre_eV": -2.83, "lower_mark_eV": -6.7, "upper_mark_eV": -0.3}, "La 4f": {"electrons_per_atom": 0.2, "centre_eV": -2.56, "lower_mark_eV": -6.0, "upper_mark_eV": -0.2}, "Au 5d": {"electrons_per_atom": 9.6, "centre_eV": -4.95, "lower_mark_eV": -6.6, "upper_mark_eV": -3.3}, "Al 3p": {"electrons_per_atom": 2.5, "centre_eV": -3.78, "lower_mark_eV": -7.4, "upper_mark_eV": -0.4}}, "states_at_the_fermi_level_per_eV_per_atom": 0.41, "mean_states_per_eV_per_atom_in_ranges_from_the_fermi_level": {"−1.5 to 0 eV": 0.41, "−0.3 to 0 eV": 0.43, "0 to 0.3 eV": 0.47, "0 to 1.5 eV": 0.46}, "shares_at_the_fermi_level_percent": {"La 5d": 32, "Al 3p": 19, "Au 5d": 15, "La 4f": 4, "the rest": 30}, "states_at_the_fermi_level_per_eV_per_atom_of_its_element": {"La 5d": 0.8, "La 4f": 0.1, "Au 5d": 0.091, "Al 3p": 0.48}}, "ground_state": {"method": "r²SCAN", "program": "our DFT code", "energy_above_hull_meV_per_atom": 34, "magnetic_order": "none"}, "notes_on_the_results": {"notes": ["Within 1.5 eV of the Fermi level the density of states, per eV and atom and averaged over about 0.1 eV, is highest (0.59) at the upper end of that range. Within 1.5 eV of the Fermi level it is lowest (0.23) at the lower end of that range."]}, "run_times": {"this_property": ["Our DFT code, r²SCAN single point with density of states (6 atoms, 392 k-points, 2,535-point k-mesh for the density of states): 14 s on 16 vCPUs (AMD EPYC)."]}}